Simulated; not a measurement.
{"material": "P-4m2 InGaAs₂(001) [zincblende (100)] on Fm-3m MgSe(100)", "family": "junctions of semiconductors and insulators", "design": {"substrate": "MgSe", "film": "InGaAs2", "fit": 1}, "method": "One abrupt interface between two stoichiometric slabs in vacuum, at 0 K, with the film strained to the substrate. Indices are on the axes of each space group's standard setting. Each crystal was relaxed beforehand in r²SCAN+rVV10 in VASP. The learned potential PET-MAD ranked its faces and endings, and with D3 chose the arrangement, and but for magnetic metals and some other magnets set the film's thinning and inner displacements and each slab's far face, which DFT holds as they are. r²SCAN+rVV10 in our DFT code (PAW, 480 eV, dipole correction) relaxed up to 6 Å on each side of the interface, and the same atoms of each slab alone, for up to three pairs of endings. The values are those of the pair with the highest work of separation less the cost of its two cuts, which is the potential's less what the bare slabs gain in DFT. Band edges are those of the unstrained bulk crystals in HSE06, plus any spin–orbit shift from r²SCAN in VASP, lined up by the atoms' potentials in each slab's middle, and followed to the interface along any field there.", "check_against_measurements": {"summary": "The valence offsets were compared with published measurements on 103 pairs, whatever face was measured, and the conduction offsets on 40, many of them derived from measured gaps. They were 0.91 and 0.93 eV off (root mean square). Half of the valence offsets were within 0.38 eV, but 19 missed by over 1 eV, and the worst by 3.9 eV. Sorted afterwards, those with a face that is said to be made neutral by a partly filled plane, or with a warning of a field, did no better than predicting no change, and those with a gap of over 6 eV were about 1.2 eV off. The work and the dipole are unchecked. About a fifth of the library was added after this comparison: most of its magnets, ordered alloys and semimetals, every crystal of over 24 atoms, and those with Pr, Nd or a noble gas.", "properties": {"valence offset": {"bar": "missed, with a mean error in a change of 0.92 eV, against a bar of 0.35 and 1.76 for predicting no change", "least_change_taken_as_resolved": "0.95 eV"}, "conduction offset": {"bar": "missed, with a mean error in a change of 0.70 eV, against a bar of 0.35 and 1.42 for predicting no change", "least_change_taken_as_resolved": "0.95 eV"}}}, "warnings": ["Under this face, InGaAs₂'s ordered cell has planes with unlike shares of In and Ga, where a random alloy's are alike. So its bare levels and the values belong to this ordering and ending, and needn't be the alloy's.", "InGaAs₂ is a small ordered cell, which stands for a crystal whose mixed atoms are usually disordered. Its gap and band edges may differ from a random one's by a few tenths of an eV.", "Nothing tests how far the two crystals would react in time, or whether this interface could be grown. Other faces, endings or oxygen contents can give very different values."], "caution": "Some of these results are doubtful; see the notes after them.", "substrate": {"formula": "MgSe", "space_group": "Fm-3m", "lattice_lengths_A": [5.451, 5.451, 5.451], "face": "(100)", "cells_in_the_ending": 1, "outer_planes_before_relaxing": "MgSe, MgSe at 2.7 Å", "on_the_relaxed_bare_face": "each element's outermost atom lies at a depth of 0.0 Å for Se and 0.2 Å for Mg", "hse06_gap_eV": 2.54, "r2scan_rvv10_gap_without_spin_orbit_coupling_eV": 2.47, "spin_orbit_coupling_included": true, "bare_ionisation_energy_eV": 5.5, "bare_electron_affinity_eV": 2.97}, "film": {"formula": "InGaAs2", "space_group": "P-4m2", "lattice_lengths_A": [4.129, 4.129, 5.929], "face": "(001)", "cells_in_the_ending": 2, "outer_planes_before_relaxing": "Ga, As₂ at 1.4 Å, In₂ at 3.0 Å", "on_the_relaxed_bare_face": "each element's outermost atom lies at a depth of 0.0 Å for Ga, 0.1 Å for As and 1.8 Å for In", "note": "The lattice lengths are the unstrained crystal's, and the bare levels the strained film's.", "hse06_gap_eV": 0.56, "r2scan_rvv10_gap_without_spin_orbit_coupling_eV": 0.33, "spin_orbit_coupling_included": true, "bare_ionisation_energy_eV": 4.84, "bare_electron_affinity_eV": 4.28}, "fit": "8 cells of InGaAs₂(001) on 9 of MgSe(100), with [110] along [011], in 133.7 Å² and 254 atoms; the film is strained by −1.0% and −1.0% in the plane and +1.0% along its normal", "values": {"valence_offset_eV": 1.43, "conduction_offset_eV": -0.55, "work_of_separation_J_per_m2": 0.38, "shortest_distance_across_A": 2.54, "interface_dipole_eV": 0.77, "alignment": "straddling (type I), with the lower conduction edge in InGaAs₂ and the higher valence edge in InGaAs₂"}, "standard_errors": {}, "definitions": {"valence_offset_eV": "The film's valence edge less the substrate's.", "conduction_offset_eV": "The film's conduction edge less the substrate's.", "work_of_separation_J_per_m2": "The energy to part the interface into two relaxed slabs, with the film still strained.", "shortest_distance_across_A": "The shortest distance between an atom of the substrate and one of the film.", "interface_dipole_eV": "How far joining raises the film's levels against the substrate's, from where a common vacuum level puts them."}, "search": ["the learned potential PET-MAD, with D3's dispersion, relaxed 32 placings of 2 pairs of endings, and has a work of separation of 0.41 J/m² for this one", "MgSe ends, before relaxing and in one cell of its face, in MgSe, MgSe at 2.7 Å", "InGaAs₂(001) is made neutral by a partly filled outer plane, and ends, before relaxing and in 2 cells of its face, in Ga, As₂ at 1.4 Å, In₂ at 3.0 Å", "InGaAs₂'s indices are on its ordered cell's axes, and its (001) is the (100) face of its parent zincblende"], "other_endings": ["in the same DFT with InGaAs₂ ending in In, As₂ at 1.6 Å, Ga₂ at 3.0 Å, which ranks 0.03 J/m² behind: valence offset +1.53 eV, conduction offset −0.45 eV, dipole +0.51 eV and work of separation 0.38 J/m², with a bare ionisation energy of 4.48 eV for InGaAs₂ and In–Se nearest across (its joined cell's furthest atom, of In, moved 1.08 Å)"], "bonding": "shortest distance across 2.54 Å (Ga–Se, the film's atom first); contacts within 1.17 times their covalent radii and 0.7 Å of both atoms' shortest: Ga–Se 3.0 per nm² at 2.54–2.59 Å, As–Mg 3.0 per nm² at 2.74–3.03 Å", "structure": {"cell_A": [[11.563, 0.0, 0.0], [0.0, 11.563, 0.0], [0.0, 0.0, 56.0]], "symbols": "Mg Se Mg Se Mg Se Mg Se Mg Se Mg Se Mg Se Mg Se Mg Se Mg Se Mg Se Mg Se Mg Se Mg Se Mg Se Mg Se Mg Se Mg Se Mg Se Mg Se Mg Se Mg Se Mg Se Mg Se Mg Se Mg Se Mg Se Mg Se Mg Se Mg Se Mg Se Mg Se Mg Se Mg Se Mg Se Mg Se Mg Se Mg Se Mg Se Mg Se Mg Se Mg Se Mg Se Mg Se Mg Se Mg Se Mg Se Mg Se Mg Se Mg Se Mg Se Mg Se Mg Se Mg Se Mg Se Mg Se Mg Se Mg Se Mg Se Mg Se Mg Se Mg Se Mg Se Ga As As In In As As Ga Ga As As In In As As Ga Ga As As In In As As Ga Ga As As In In As As Ga Ga As As In In As As Ga Ga As As In In As As Ga Ga As As In In As As Ga Ga As As In In As As Ga Ga As As In In As As Ga Ga As As In In As As Ga Ga As As In In As As Ga Ga As As In In As As Ga Ga As As In In As As Ga Ga As As In In As As Ga Ga As As In In As As Ga Ga As As In In As As Ga", "substrate_atoms": 126, "positions_from_the_learned_potential_A": [[0.01, 3.85, 7.74], [1.93, 1.92, 7.52], [1.93, 1.93, 10.26], [11.56, 3.85, 10.37], [0.0, 3.85, 13.06], [1.93, 1.93, 13.06], [1.93, 1.93, 15.78], [0.0, 3.85, 15.78], [0.0, 3.85, 18.51], [1.93, 1.93, 18.51], [1.93, 1.96, 21.24], [0.01, 3.87, 21.2], [11.51, 0.06, 23.71], [1.88, 1.91, 23.92], [0.01, 7.71, 7.74], [1.93, 5.77, 7.52], [1.93, 5.78, 10.26], [11.56, 7.71, 10.37], [0.0, 7.71, 13.06], [1.93, 5.78, 13.06], [1.93, 5.78, 15.78], [0.0, 7.71, 15.78], [0.0, 7.71, 18.51], [1.93, 5.78, 18.51], [1.94, 5.79, 21.21], [0.05, 7.72, 21.29], [11.47, 3.77, 23.92], [1.81, 5.67, 24.15], [0.01, 11.56, 7.74], [1.93, 9.63, 7.52], [1.93, 9.64, 10.26], [11.56, 11.56, 10.37], [0.0, 11.56, 13.06], [1.93, 9.64, 13.06], [1.93, 9.64, 15.78], [0.0, 11.56, 15.78], [0.0, 11.56, 18.51], [1.93, 9.64, 18.51], [1.98, 9.58, 21.16], [0.06, 11.51, 21.17], [11.45, 7.75, 23.98], [1.99, 9.58, 24.28], [3.86, 3.85, 7.74], [5.79, 1.92, 7.52], [5.78, 1.93, 10.26], [3.85, 3.85, 10.37], [3.85, 3.85, 13.06], [5.78, 1.93, 13.06], [5.78, 1.93, 15.78], [3.85, 3.85, 15.78], [3.85, 3.85, 18.51], [5.78, 1.93, 18.51], [5.78, 1.92, 21.24], [3.86, 3.9, 21.3], [3.83, 0.12, 23.97], [5.83, 1.96, 23.92], [3.86, 7.71, 7.74], [5.79, 5.77, 7.52], [5.78, 5.78, 10.26], [3.85, 7.71, 10.37], [3.85, 7.71, 13.06], [5.78, 5.78, 13.06], [5.78, 5.78, 15.78], [3.85, 7.71, 15.78], [3.85, 7.71, 18.51], [5.78, 5.78, 18.51], [5.72, 5.84, 21.16], [3.85, 7.71, 21.32], [3.88, 3.75, 24.0], [5.71, 5.85, 24.27], [3.86, 11.56, 7.74], [5.79, 9.63, 7.52], [5.78, 9.64, 10.26], [3.85, 11.56, 10.37], [3.85, 11.56, 13.06], [5.78, 9.64, 13.06], [5.78, 9.64, 15.78], [3.85, 11.56, 15.78], [3.85, 11.56, 18.51], [5.78, 9.64, 18.51], [5.78, 9.64, 21.21], [3.85, 11.52, 21.29], [3.84, 7.71, 25.15], [5.9, 9.76, 24.15], [7.71, 3.85, 7.74], [9.64, 1.92, 7.52], [9.64, 1.93, 10.26], [7.71, 3.85, 10.37], [7.71, 3.85, 13.06], [9.64, 1.93, 13.06], [9.64, 1.93, 15.78], [7.71, 3.85, 15.78], [7.71, 3.85, 18.51], [9.64, 1.93, 18.51], [9.64, 1.93, 21.18], [7.65, 3.91, 21.17], [7.8, 0.1, 23.92], [9.64, 1.93, 23.81], [7.71, 7.71, 7.74], [9.64, 5.77, 7.52], [9.64, 5.78, 10.26], [7.71, 7.71, 10.37], [7.71, 7.71, 13.06], [9.64, 5.78, 13.06], [9.64, 5.78, 15.78], [7.71, 7.71, 15.78], [7.71, 7.71, 18.51], [9.64, 5.78, 18.51], [9.66, 5.79, 21.25], [7.66, 7.71, 21.29], [7.78, 3.8, 23.71], [9.61, 5.74, 23.93], [7.71, 11.56, 7.74], [9.64, 9.63, 7.52], [9.64, 9.64, 10.26], [7.71, 11.56, 10.37], [7.71, 11.56, 13.06], [9.64, 9.64, 13.06], [9.64, 9.64, 15.78], [7.71, 11.56, 15.78], [7.71, 11.56, 18.51], [9.64, 9.64, 18.51], [9.61, 9.64, 21.24], [7.7, 11.56, 21.19], [7.82, 7.69, 23.99], [9.65, 9.69, 23.92], [3.84, 1.94, 48.48], [11.24, 0.32, 48.44], [2.22, 3.56, 48.44], [9.62, 4.83, 46.73], [0.95, 1.94, 46.73], [2.39, 0.5, 45.1], [11.07, 3.39, 45.1], [3.84, 1.94, 43.73], [0.95, 4.83, 43.73], [11.07, 0.5, 42.36], [2.4, 3.39, 42.36], [9.62, 4.83, 40.74], [0.95, 1.94, 40.74], [2.4, 0.5, 39.12], [11.07, 3.39, 39.12], [3.84, 1.94, 37.74], [0.95, 4.83, 37.74], [11.07, 0.5, 36.37], [2.4, 3.39, 36.37], [9.62, 4.83, 34.75], [0.95, 1.94, 34.75], [2.4, 0.5, 33.13], [11.07, 3.39, 33.13], [3.84, 1.94, 31.76], [0.95, 4.83, 31.76], [11.07, 0.5, 30.27], [2.34, 3.34, 30.39], [9.63, 4.87, 28.6], [0.98, 1.95, 28.6], [2.69, 0.57, 27.07], [11.12, 3.44, 26.88], [1.22, 5.09, 26.56], [9.62, 1.94, 48.48], [5.46, 0.32, 48.44], [8.0, 3.56, 48.44], [3.84, 4.83, 46.73], [6.73, 1.94, 46.73], [8.18, 0.5, 45.1], [5.29, 3.39, 45.1], [9.62, 1.94, 43.73], [6.73, 4.83, 43.73], [5.29, 0.5, 42.36], [8.18, 3.39, 42.36], [3.84, 4.83, 40.74], [6.73, 1.94, 40.74], [8.18, 0.5, 39.12], [5.29, 3.39, 39.12], [9.62, 1.94, 37.74], [6.73, 4.83, 37.74], [5.29, 0.5, 36.37], [8.18, 3.39, 36.37], [3.84, 4.83, 34.75], [6.73, 1.94, 34.75], [8.18, 0.5, 33.13], [5.29, 3.39, 33.13], [9.62, 1.94, 31.76], [6.73, 4.83, 31.76], [5.34, 0.54, 30.39], [8.18, 3.38, 30.27], [3.89, 4.8, 28.91], [6.7, 1.93, 28.6], [8.12, 0.44, 26.88], [5.0, 3.32, 27.06], [6.43, 5.13, 26.57], [3.84, 7.72, 48.48], [11.24, 6.1, 48.44], [2.22, 9.34, 48.44], [9.62, 10.61, 46.73], [0.95, 7.72, 46.73], [2.39, 6.28, 45.1], [11.07, 9.17, 45.1], [3.84, 7.72, 43.73], [0.95, 10.61, 43.73], [11.07, 6.28, 42.36], [2.4, 9.17, 42.36], [9.62, 10.61, 40.74], [0.95, 7.72, 40.74], [2.4, 6.28, 39.12], [11.07, 9.17, 39.12], [3.84, 7.72, 37.74], [0.95, 10.61, 37.74], [11.07, 6.28, 36.37], [2.4, 9.17, 36.37], [9.62, 10.61, 34.75], [0.95, 7.72, 34.75], [2.4, 6.28, 33.13], [11.07, 9.17, 33.13], [3.84, 7.72, 31.76], [0.95, 10.61, 31.76], [11.02, 6.22, 30.39], [2.39, 9.18, 30.49], [9.61, 10.59, 28.6], [0.91, 7.78, 28.91], [2.73, 6.62, 27.42], [11.0, 8.89, 27.06], [1.26, 10.31, 26.58], [9.62, 7.72, 48.48], [5.46, 6.1, 48.44], [8.0, 9.34, 48.44], [3.84, 10.61, 46.73], [6.73, 7.72, 46.73], [8.18, 6.28, 45.1], [5.29, 9.17, 45.1], [9.62, 7.72, 43.73], [6.73, 10.61, 43.73], [5.29, 6.28, 42.36], [8.18, 9.17, 42.36], [3.84, 10.61, 40.74], [6.73, 7.72, 40.74], [8.18, 6.28, 39.12], [5.29, 9.17, 39.12], [9.62, 7.72, 37.74], [6.73, 10.61, 37.74], [5.29, 6.28, 36.37], [8.18, 9.17, 36.37], [3.84, 10.61, 34.75], [6.73, 7.72, 34.75], [8.18, 6.28, 33.13], [5.29, 9.17, 33.13], [9.62, 7.72, 31.76], [6.73, 10.61, 31.76], [5.3, 6.26, 30.49], [8.23, 9.22, 30.39], [3.79, 10.65, 28.91], [6.77, 7.68, 28.91], [8.25, 6.57, 27.06], [4.94, 8.83, 27.42], [6.47, 10.35, 26.55]], "relaxed_positions_A": [[0.01, 3.85, 7.74], [1.93, 1.92, 7.52], [1.93, 1.93, 10.26], [11.56, 3.85, 10.37], [0.0, 3.85, 13.06], [1.93, 1.93, 13.06], [1.93, 1.93, 15.78], [0.0, 3.85, 15.78], [0.0, 3.85, 18.51], [1.93, 1.93, 18.51], [1.93, 1.95, 21.26], [0.0, 3.86, 21.19], [11.5, 0.06, 23.74], [1.88, 1.91, 23.93], [0.01, 7.71, 7.74], [1.93, 5.77, 7.52], [1.93, 5.78, 10.26], [11.56, 7.71, 10.37], [0.0, 7.71, 13.06], [1.93, 5.78, 13.06], [1.93, 5.78, 15.78], [0.0, 7.71, 15.78], [0.0, 7.71, 18.51], [1.93, 5.78, 18.51], [1.93, 5.79, 21.24], [0.04, 7.71, 21.29], [11.47, 3.77, 23.92], [1.81, 5.67, 24.12], [0.01, 11.56, 7.74], [1.93, 9.63, 7.52], [1.93, 9.64, 10.26], [11.56, 11.56, 10.37], [0.0, 11.56, 13.06], [1.93, 9.64, 13.06], [1.93, 9.64, 15.78], [0.0, 11.56, 15.78], [0.0, 11.56, 18.51], [1.93, 9.64, 18.51], [1.98, 9.58, 21.18], [0.06, 11.51, 21.18], [11.46, 7.73, 24.0], [1.99, 9.57, 24.28], [3.86, 3.85, 7.74], [5.79, 1.92, 7.52], [5.78, 1.93, 10.26], [3.85, 3.85, 10.37], [3.85, 3.85, 13.06], [5.78, 1.93, 13.06], [5.78, 1.93, 15.78], [3.85, 3.85, 15.78], [3.85, 3.85, 18.51], [5.78, 1.93, 18.51], [5.78, 1.91, 21.26], [3.86, 3.9, 21.29], [3.83, 0.1, 24.0], [5.83, 1.95, 23.93], [3.86, 7.71, 7.74], [5.79, 5.77, 7.52], [5.78, 5.78, 10.26], [3.85, 7.71, 10.37], [3.85, 7.71, 13.06], [5.78, 5.78, 13.06], [5.78, 5.78, 15.78], [3.85, 7.71, 15.78], [3.85, 7.71, 18.51], [5.78, 5.78, 18.51], [5.73, 5.84, 21.19], [3.85, 7.71, 21.29], [3.88, 3.76, 24.01], [5.7, 5.86, 24.27], [3.86, 11.56, 7.74], [5.79, 9.63, 7.52], [5.78, 9.64, 10.26], [3.85, 11.56, 10.37], [3.85, 11.56, 13.06], [5.78, 9.64, 13.06], [5.78, 9.64, 15.78], [3.85, 11.56, 15.78], [3.85, 11.56, 18.51], [5.78, 9.64, 18.51], [5.78, 9.63, 21.24], [3.85, 11.53, 21.29], [3.84, 7.71, 25.22], [5.9, 9.76, 24.12], [7.71, 3.85, 7.74], [9.64, 1.92, 7.52], [9.64, 1.93, 10.26], [7.71, 3.85, 10.37], [7.71, 3.85, 13.06], [9.64, 1.93, 13.06], [9.64, 1.93, 15.78], [7.71, 3.85, 15.78], [7.71, 3.85, 18.51], [9.64, 1.93, 18.51], [9.64, 1.93, 21.19], [7.65, 3.91, 21.18], [7.8, 0.09, 23.92], [9.64, 1.93, 23.81], [7.71, 7.71, 7.74], [9.64, 5.77, 7.52], [9.64, 5.78, 10.26], [7.71, 7.71, 10.37], [7.71, 7.71, 13.06], [9.64, 5.78, 13.06], [9.64, 5.78, 15.78], [7.71, 7.71, 15.78], [7.71, 7.71, 18.51], [9.64, 5.78, 18.51], [9.65, 5.79, 21.26], [7.67, 7.71, 21.29], [7.77, 3.79, 23.74], [9.61, 5.74, 23.93], [7.71, 11.56, 7.74], [9.64, 9.63, 7.52], [9.64, 9.64, 10.26], [7.71, 11.56, 10.37], [7.71, 11.56, 13.06], [9.64, 9.64, 13.06], [9.64, 9.64, 15.78], [7.71, 11.56, 15.78], [7.71, 11.56, 18.51], [9.64, 9.64, 18.51], [9.61, 9.64, 21.26], [7.7, 11.56, 21.19], [7.81, 7.69, 24.01], [9.66, 9.68, 23.93], [3.84, 1.94, 48.49], [11.24, 0.31, 48.45], [2.22, 3.56, 48.45], [9.62, 4.83, 46.74], [0.95, 1.94, 46.75], [2.39, 0.49, 45.11], [11.07, 3.39, 45.11], [3.84, 1.94, 43.75], [0.95, 4.83, 43.75], [11.07, 0.49, 42.37], [2.4, 3.38, 42.37], [9.62, 4.83, 40.75], [0.95, 1.94, 40.75], [2.4, 0.49, 39.13], [11.07, 3.38, 39.13], [3.84, 1.94, 37.76], [0.95, 4.83, 37.76], [11.07, 0.49, 36.38], [2.4, 3.38, 36.38], [9.62, 4.83, 34.76], [0.95, 1.94, 34.76], [2.4, 0.49, 33.15], [11.07, 3.38, 33.15], [3.84, 1.94, 31.77], [0.95, 4.83, 31.77], [11.07, 0.49, 30.29], [2.34, 3.34, 30.4], [9.63, 4.86, 28.63], [0.98, 1.94, 28.63], [2.67, 0.57, 27.08], [11.08, 3.39, 26.9], [1.17, 5.04, 26.56], [9.62, 1.94, 48.49], [5.46, 0.31, 48.45], [8.0, 3.56, 48.45], [3.84, 4.83, 46.74], [6.73, 1.94, 46.75], [8.18, 0.49, 45.11], [5.29, 3.39, 45.11], [9.62, 1.94, 43.75], [6.73, 4.83, 43.75], [5.29, 0.49, 42.37], [8.18, 3.38, 42.37], [3.84, 4.83, 40.75], [6.73, 1.94, 40.75], [8.18, 0.49, 39.13], [5.29, 3.38, 39.13], [9.62, 1.94, 37.76], [6.73, 4.83, 37.76], [5.29, 0.49, 36.38], [8.18, 3.38, 36.38], [3.84, 4.83, 34.76], [6.73, 1.94, 34.76], [8.18, 0.49, 33.15], [5.29, 3.38, 33.15], [9.62, 1.94, 31.77], [6.73, 4.83, 31.77], [5.34, 0.54, 30.4], [8.18, 3.38, 30.29], [3.89, 4.78, 28.93], [6.7, 1.93, 28.63], [8.17, 0.48, 26.9], [5.01, 3.31, 27.07], [6.43, 5.13, 26.6], [3.84, 7.72, 48.49], [11.24, 6.1, 48.45], [2.22, 9.34, 48.45], [9.62, 10.61, 46.74], [0.95, 7.72, 46.75], [2.39, 6.28, 45.11], [11.07, 9.17, 45.11], [3.84, 7.72, 43.75], [0.95, 10.61, 43.75], [11.07, 6.28, 42.37], [2.4, 9.17, 42.37], [9.62, 10.61, 40.75], [0.95, 7.72, 40.75], [2.4, 6.28, 39.13], [11.07, 9.17, 39.13], [3.84, 7.72, 37.76], [0.95, 10.61, 37.76], [11.07, 6.28, 36.38], [2.4, 9.17, 36.38], [9.62, 10.61, 34.76], [0.95, 7.72, 34.76], [2.4, 6.28, 33.15], [11.07, 9.17, 33.15], [3.84, 7.72, 31.77], [0.95, 10.61, 31.77], [11.02, 6.22, 30.4], [2.39, 9.18, 30.5], [9.62, 10.58, 28.63], [0.9, 7.77, 28.93], [2.69, 6.57, 27.43], [11.0, 8.89, 27.07], [1.26, 10.31, 26.6], [9.62, 7.72, 48.49], [5.46, 6.1, 48.45], [8.0, 9.34, 48.45], [3.84, 10.61, 46.74], [6.73, 7.72, 46.75], [8.18, 6.28, 45.11], [5.29, 9.17, 45.11], [9.62, 7.72, 43.75], [6.73, 10.61, 43.75], [5.29, 6.28, 42.37], [8.18, 9.17, 42.37], [3.84, 10.61, 40.75], [6.73, 7.72, 40.75], [8.18, 6.28, 39.13], [5.29, 9.17, 39.13], [9.62, 7.72, 37.76], [6.73, 10.61, 37.76], [5.29, 6.28, 36.38], [8.18, 9.17, 36.38], [3.84, 10.61, 34.76], [6.73, 7.72, 34.76], [8.18, 6.28, 33.15], [5.29, 9.17, 33.15], [9.62, 7.72, 31.77], [6.73, 10.61, 31.77], [5.3, 6.26, 30.49], [8.23, 9.22, 30.4], [3.79, 10.66, 28.93], [6.78, 7.67, 28.93], [8.25, 6.55, 27.07], [4.99, 8.87, 27.43], [6.52, 10.39, 26.56]], "largest_force_eV_per_A": 0.049}, "notes_on_the_results": {"known_limit": "Our DFT code often warns that a k-mesh, which is shifted off Γ, lacks the crystal's symmetry. For 107 bulk crystals with that warning, the HSE06 gaps were within 0.1 eV of VASP's. Its effect on the slabs is untested. ", "warnings": ["InGaAs₂'s bare levels, and so the dipole, are those of its partly filled plane, and may be far from a real surface's. So may the line-up, where the crystals hardly bond.", "The joined cell has rearranged, moving an atom of Mg in MgSe by 1.3 Å, and another search could end elsewhere.", "Alone, the slab of InGaAs₂ has rearranged, moving an atom of Ga by 1.2 Å, much as in the joined cell. Its bare levels are that slab's, and the work is measured against it."]}, "run_times": ["structure search with the learned potential PET-MAD and D3 (254 atoms): 678 s on 16 vCPUs (AMD EPYC).", "r²SCAN+rVV10 potentials and edges of a bulk crystal in our DFT code, 2 runs (2 to 4 atoms): 5 to 6 s each on 16 vCPUs (AMD EPYC).", "HSE06 band edges of a bulk crystal in our DFT code, 2 runs (2 to 4 atoms): 6 to 7 s each on 16 vCPUs (AMD EPYC).", "r²SCAN+rVV10 relaxation of a slab in our DFT code, 5 runs (126 to 254 atoms): 190 to 2,095 s each on 16 vCPUs (AMD EPYC, Intel Xeon).", "r²SCAN+rVV10 single point of a slab in our DFT code, 5 runs (126 to 254 atoms): 92 to 644 s each on 16 vCPUs (AMD EPYC, Intel Xeon)."]}